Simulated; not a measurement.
{"title": "Ordered monolayers of R–PO(OH)₂ (R = butyl) on bare TiN(100)", "method": "Plane-wave PAW DFT in VASP 6.6.1, at 0 K with no vibrations. rev-vdW-DF2 relaxed the structures, and r²SCAN+rVV10, optB88-vdW and BEEF-vdW are single points on those. The three vdW-DFs use VASP's recommended PAW datasets at 500 eV, and r²SCAN+rVV10 harder ones at 600 eV. The single points have real-space projectors, a dipole correction and on a metal a finer mesh of k-points than the relaxations. Smearing is Gaussian, of 0.15 eV on a metal and otherwise 0.03, and energies are extrapolated to none. At each density, rigid molecules with extended chains were packed from random starts, the learned potential PET-MAD-S with D3 relaxed and varied the best of those, and DFT relaxed the lowest few. The free molecule is the lowest of up to four conformers, with its chain extended.", "known_errors": "This kind of calculation missed our marks against measured monolayers, each of which was compared at its measured density, or else at the one with the lowest energy per molecule. For 33 layers the change of work function was off by 0.5 to 0.6 eV (69 to 87%, by the functional), mostly too negative, which is about as poor as guessing one value. Only 8 of those were measured from a clean face, and there rev-vdW-DF2 was off by 0.4 eV (56%). The tilts of 22 were off by 23° (109%), mostly too large. The thicknesses of 13 were off by 18%, and the densities of 18 by 19%, both mostly too small. The energies are unchecked. A second, harder search of 55 random layers found a packing over 0.1 eV lower for 3 of them, by up to 0.3 eV (16%). It moved their changes of work function, which depend strongly on the packing, by about 0.14 eV (12%) on average, and by up to 1.6 eV. Finer k-points moved 16 layers' energies by at most 0.02 eV (0.3% on average). The layer is a perfect crystal with at most three molecules in its cell, on a flat face. So small a cell can space the heads unevenly, which overstates a layer's crowding. A real layer has disordered chains, domains and pinholes, and may rebuild the face, as thiolates do on Cu, Ag and Au by binding adatoms. The search started from the stated form of the head, with acidic protons free to move, so another form may be lower. No barrier to forming the layer, or to its falling apart, was calculated. The energies leave out the entropy that a gas loses on binding, and any solvent, so they don't by themselves say which density forms. ", "face": {"name": "bare TiN(100)", "made": "The slab was cut from the bulk crystal, with 4 atomic layers. The lowest 2 are held at the bulk's places. It keeps the lattice constants of r²SCAN+rVV10, and was relaxed again in each layer's own cell."}, "molecule": {"formula": "C₄H₁₁O₃P", "smiles": "OP(=O)(O)CCCC", "R": "butyl"}, "equation": "R–PO(OH)₂ → RPO₃* + H₂", "notation": "* marks what is on the face, and a negative energy is downhill from the clean face and the gas. A tilt is from the face's normal, and the thickness runs from the clean face's highest atom to each molecule's highest, both other than H, and is averaged over the cell's molecules. The change of work function is that of the vacuum level over the face, against that under the slab.", "layers": [{"molecules_per_nm²": 4.48, "area_per_molecule_Å²": 22.3, "molecules_in_the_cell": 2, "k_points": "4×10", "energy_of_the_equation_per_molecule_eV": {"rev-vdW-DF2": -2.83, "r²SCAN+rVV10": -3.21, "optB88-vdW": -3.25, "BEEF-vdW": -2.42}, "energy_per_area_in_rev-vdW-DF2_eV_per_nm²": -12.7, "change_of_work_function_eV": {"rev-vdW-DF2": 1.78, "r²SCAN+rVV10": 2.06, "optB88-vdW": 1.84, "BEEF-vdW": 1.96}, "work_function_of_the_clean_slab_eV": {"rev-vdW-DF2": 3.19, "r²SCAN+rVV10": 2.79, "optB88-vdW": 3.18, "BEEF-vdW": 3.14}, "tilt_of_each_tail_degrees": [33, 50], "thickness_Å": 6.9, "gauche_bonds_within_the_cell's_tails": 0, "each_molecule's_bonds_to_the_face_Å": ["O–Ti 1.85, O–Ti 1.86", "O–Ti 1.94, O–Ti 1.94, O–Ti 1.98"], "packings_relaxed_with_the_potential": 80, "DFT's_other_packings_above_it_eV_per_molecule": [0.07, 0.08]}, {"molecules_per_nm²": 3.74, "area_per_molecule_Å²": 26.8, "molecules_in_the_cell": 1, "k_points": "7×10", "energy_of_the_equation_per_molecule_eV": {"rev-vdW-DF2": -2.95, "r²SCAN+rVV10": -3.34, "optB88-vdW": -3.33, "BEEF-vdW": -2.53}, "energy_per_area_in_rev-vdW-DF2_eV_per_nm²": -11.0, "change_of_work_function_eV": {"rev-vdW-DF2": 0.61, "r²SCAN+rVV10": 0.82, "optB88-vdW": 0.65, "BEEF-vdW": 0.77}, "work_function_of_the_clean_slab_eV": {"rev-vdW-DF2": 3.2, "r²SCAN+rVV10": 2.79, "optB88-vdW": 3.2, "BEEF-vdW": 3.15}, "tilt_of_each_tail_degrees": [47], "thickness_Å": 6.6, "gauche_bonds_within_the_cell's_tails": 0, "each_molecule's_bonds_to_the_face_Å": ["O–Ti 1.96, O–Ti 1.99, O–Ti 2.01"], "packings_relaxed_with_the_potential": 75, "DFT's_other_packings_above_it_eV_per_molecule": [0.06, 0.06]}, {"molecules_per_nm²": 3.2, "area_per_molecule_Å²": 31.2, "molecules_in_the_cell": 2, "k_points": "5×6", "energy_of_the_equation_per_molecule_eV": {"rev-vdW-DF2": -3.32, "r²SCAN+rVV10": -3.73, "optB88-vdW": -3.72, "BEEF-vdW": -3.02}, "energy_per_area_in_rev-vdW-DF2_eV_per_nm²": -10.6, "change_of_work_function_eV": {"rev-vdW-DF2": 0.82, "r²SCAN+rVV10": 1.04, "optB88-vdW": 0.88, "BEEF-vdW": 0.98}, "work_function_of_the_clean_slab_eV": {"rev-vdW-DF2": 3.19, "r²SCAN+rVV10": 2.79, "optB88-vdW": 3.19, "BEEF-vdW": 3.15}, "tilt_of_each_tail_degrees": [67, 71], "thickness_Å": 5.8, "gauche_bonds_within_the_cell's_tails": 0, "each_molecule's_bonds_to_the_face_Å": ["O–Ti 1.98, O–Ti 2.02, O–Ti 2.04", "O–Ti 1.98, O–Ti 2.03, O–Ti 2.04"], "packings_relaxed_with_the_potential": 80, "DFT's_other_packings_above_it_eV_per_molecule": [0.02, 0.04]}], "between_the_densities": {"molecules_per_nm²_with_the_lowest_energy_per_molecule": {"rev-vdW-DF2": 3.2, "r²SCAN+rVV10": 3.2, "optB88-vdW": 3.2, "BEEF-vdW": 3.2}, "one_density_is_within_0.05_eV_of_the_lowest_in_every_method": true, "energy_of_each_added_molecule_eV": {"from 3.20 to 3.74 per nm²": {"rev-vdW-DF2": -0.7, "r²SCAN+rVV10": -1.0, "optB88-vdW": -1.0, "BEEF-vdW": 0.4}, "from 3.74 to 4.48 per nm²": {"rev-vdW-DF2": -2.2, "r²SCAN+rVV10": -2.6, "optB88-vdW": -2.8, "BEEF-vdW": -1.9}}, "note": "An added molecule's energy is a small difference between two layers, which magnifies their errors several times."}, "structure_of_one_layer": {"molecules_per_nm²": 4.48, "cell_Å": [[-0.0, 10.77, 0.0], [-4.142, -0.828, 0.0], [0.0, 0.0, 36.0]], "atoms_Å": ["Ti -0.41 2.07 1.00 held", "N -2.49 1.66 1.00 held", "Ti -2.49 1.66 3.11 held", "N -0.41 2.07 3.11 held", "Ti -0.41 2.07 5.24", "N -2.48 1.65 5.28", "Ti -2.50 1.69 7.52", "N -2.90 3.72 7.29", "Ti -2.90 3.73 1.00 held", "N -0.83 4.14 1.00 held", "Ti -0.83 4.14 3.11 held", "N -2.90 3.73 3.11 held", "Ti -2.89 3.70 5.21", "N -0.83 4.14 5.27", "Ti -0.84 4.19 7.53", "N -1.24 6.22 7.16", "Ti -3.73 7.87 1.00 held", "N -1.66 8.28 1.00 held", "Ti -1.66 8.28 3.11 held", "N -3.73 7.87 3.11 held", "Ti -3.73 7.90 5.21", "N -1.66 8.29 5.28", "Ti -1.65 8.23 7.53", "N -2.08 -0.47 7.30", "Ti -2.07 -0.41 1.00 held", "N 0.00 0.00 1.00 held", "Ti 0.00 0.00 3.11 held", "N -2.07 -0.41 3.11 held", "Ti -2.07 -0.42 5.25", "N -0.00 0.00 5.28", "Ti 0.01 -0.03 7.53", "N -0.41 2.12 7.30", "Ti -1.24 6.21 1.00 held", "N -3.31 5.80 1.00 held", "Ti -3.31 5.80 3.11 held", "N -1.24 6.21 3.11 held", "Ti -1.24 6.22 5.18", "N -3.31 5.80 5.22", "Ti -3.29 5.80 7.30", "N -3.73 7.88 7.31", "O -2.31 1.52 9.35", "P -1.21 0.95 10.35", "O -0.55 2.03 11.13", "O -0.22 0.13 9.38", "C -1.96 -0.29 11.41", "C -1.02 -0.76 12.52", "C -1.73 -1.64 13.54", "C -0.83 -2.13 14.67", "H -2.31 -1.13 10.79", "H -2.85 0.21 11.82", "H -0.60 0.13 13.03", "H -0.16 -1.30 12.08", "H -2.58 -1.07 13.97", "H -2.19 -2.50 13.03", "H 0.01 -2.73 14.29", "H -1.39 -2.76 15.39", "H -0.41 -1.28 15.24", "O -0.98 4.86 9.34", "P -0.65 6.32 9.83", "O -1.51 7.57 9.39", "O 0.75 6.61 9.24", "C -0.54 6.23 11.61", "C 0.34 5.03 12.02", "C 0.63 4.99 13.52", "C 1.40 3.72 13.91", "H -1.55 6.15 12.03", "H -0.11 7.19 11.95", "H 1.29 5.04 11.46", "H -0.17 4.09 11.72", "H 1.21 5.89 13.82", "H -0.32 5.04 14.09", "H 0.80 2.83 13.69", "H 1.66 3.71 14.98", "H 2.33 3.64 13.32"]}, "run_times": ["rev-vdW-DF2 relaxation of a molecule in VASP, with the learned potential PET-MAD-S choosing the steps, 4 runs (19 atoms): 325 to 1,616 s each on 32 vCPUs (AMD EPYC).", "single points of a molecule in VASP, in rev-vdW-DF2, optB88-vdW, BEEF-vdW (19 atoms): 177 s on 32 vCPUs (Intel Xeon).", "single points of a molecule in VASP, in r²SCAN+rVV10 (19 atoms): 283 s on 32 vCPUs (AMD EPYC).", "rev-vdW-DF2 relaxation of a molecule in VASP, with the learned potential PET-MAD-S choosing the steps (2 atoms): 160 s on 8 vCPUs (AMD EPYC).", "single points of a molecule in VASP, in rev-vdW-DF2, optB88-vdW, BEEF-vdW (2 atoms): 206 s on 8 vCPUs (AMD EPYC).", "single points of a molecule in VASP, in r²SCAN+rVV10 (2 atoms): 183 s on 8 vCPUs (AMD EPYC).", "search over packings with the learned potential PET-MAD-S and D3, 2 runs (74 to 90 atoms): 322 to 458 s each on 32 vCPUs (AMD EPYC, Intel Xeon).", "rev-vdW-DF2 relaxation in VASP, with the learned potential PET-MAD-S choosing the steps, 8 runs (56 to 90 atoms): 1,376 to 5,104 s each on 32 vCPUs (AMD EPYC).", "rev-vdW-DF2 relaxation in VASP, with the learned potential PET-MAD-S choosing the steps, 8 runs (24 to 41 atoms): 1,338 to 2,972 s each on 16 vCPUs (AMD EPYC, Intel Xeon).", "single points in VASP, in rev-vdW-DF2, optB88-vdW, BEEF-vdW, 4 runs (56 to 90 atoms): 2,592 to 4,236 s each on 32 vCPUs (AMD EPYC, Intel Xeon).", "single points in VASP, in rev-vdW-DF2, optB88-vdW, BEEF-vdW, 4 runs (24 to 41 atoms): 2,056 to 4,457 s each on 16 vCPUs (AMD EPYC, Intel Xeon).", "single points in VASP, in r²SCAN+rVV10, 6 runs (24 to 90 atoms): 2,688 to 14,004 s each on 32 vCPUs (AMD EPYC).", "single points in VASP, in rev-vdW-DF2, with spin, 2 runs (74 to 90 atoms): 1,083 to 1,815 s each on 32 vCPUs (Intel Xeon).", "search over packings with the learned potential PET-MAD-S and D3 (41 atoms): 195 s on 16 vCPUs (AMD EPYC).", "single points in VASP, in rev-vdW-DF2, with spin (41 atoms): 1,182 s on 16 vCPUs (AMD EPYC)."]}